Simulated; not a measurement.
{"material": "F-43m GaSb(110) on Pca2₁ HfO₂(110)", "family": "junctions of semiconductors and insulators", "design": {"substrate": "HfO2 Pca2_1", "film": "GaSb", "fit": 1}, "method": "One abrupt interface between two stoichiometric slabs in vacuum, at 0 K, with the film strained to the substrate. Indices are on the axes of each space group's standard setting. Each crystal was relaxed beforehand in r²SCAN+rVV10 in VASP. The learned potential PET-MAD ranked its faces and endings, and with D3 chose the arrangement, and but for magnetic metals and some other magnets set the film's thinning and inner displacements and each slab's far face, which DFT holds as they are. r²SCAN+rVV10 in our DFT code (PAW, 480 eV, dipole correction) relaxed up to 6 Å on each side of the interface, and the same atoms of each slab alone, for up to three pairs of endings. The values are those of the pair with the highest work of separation less the cost of its two cuts, which is the potential's less what the bare slabs gain in DFT. Band edges are those of the unstrained bulk crystals in HSE06, plus any spin–orbit shift from r²SCAN in VASP, lined up by the atoms' potentials in each slab's middle, and followed to the interface along any field there.", "check_against_measurements": {"summary": "The valence offsets were compared with published measurements on 103 pairs, whatever face was measured, and the conduction offsets on 40, many of them derived from measured gaps. They were 0.91 and 0.93 eV off (root mean square). Half of the valence offsets were within 0.38 eV, but 19 missed by over 1 eV, and the worst by 3.9 eV. Sorted afterwards, those with a face that is said to be made neutral by a partly filled plane, or with a warning of a field, did no better than predicting no change, and those with a gap of over 6 eV were about 1.2 eV off. The work and the dipole are unchecked. About a fifth of the library was added after this comparison: most of its magnets, ordered alloys and semimetals, every crystal of over 24 atoms, and those with Pr, Nd or a noble gas.", "properties": {"valence offset": {"bar": "missed, with a mean error in a change of 0.92 eV, against a bar of 0.35 and 1.76 for predicting no change", "least_change_taken_as_resolved": "0.95 eV"}, "conduction offset": {"bar": "missed, with a mean error in a change of 0.70 eV, against a bar of 0.35 and 1.42 for predicting no change", "least_change_taken_as_resolved": "0.95 eV"}}}, "known_limit": "Our DFT code often warns that a k-mesh, which is shifted off Γ, lacks the crystal's symmetry. For 107 bulk crystals with that warning, the HSE06 gaps were within 0.1 eV of VASP's. Its effect on the slabs is untested.", "warnings": ["Nothing tests how far the two crystals would react in time, or whether this interface could be grown. Other faces, endings or oxygen contents can give very different values."], "caution": "Some of these results are doubtful; see the notes after them.", "substrate": {"formula": "HfO2", "space_group": "Pca2_1", "lattice_lengths_A": [5.223, 5.015, 5.037], "face": "(110)", "cells_in_the_ending": 1, "outer_planes_before_relaxing": "HfO₃, Hf at 0.4 Å, O at 0.9 Å, O at 1.3 Å", "on_the_relaxed_bare_face": "each element's outermost atom lies at a depth of 0.0 Å for O and 0.4 Å for Hf", "hse06_gap_eV": 6.04, "r2scan_rvv10_gap_without_spin_orbit_coupling_eV": 4.95, "spin_orbit_coupling_included": true, "bare_ionisation_energy_eV": 7.11, "bare_electron_affinity_eV": 1.07}, "film": {"formula": "GaSb", "space_group": "F-43m", "lattice_lengths_A": [6.11, 6.11, 6.11], "face": "(110)", "cells_in_the_ending": 1, "outer_planes_before_relaxing": "GaSb, GaSb at 2.2 Å", "on_the_relaxed_bare_face": "each element's outermost atom lies at a depth of 0.0 Å for Sb and 0.8 Å for Ga", "note": "The lattice lengths are the unstrained crystal's, and the bare levels the strained film's.", "hse06_gap_eV": 0.61, "r2scan_rvv10_gap_without_spin_orbit_coupling_eV": 0.49, "spin_orbit_coupling_included": true, "bare_ionisation_energy_eV": 4.45, "bare_electron_affinity_eV": 3.83}, "fit": "3 cells of GaSb(110) on 2 of HfO₂(110), with [1-1-2] along [1-10], in 72.9 Å² and 186 atoms; the film is strained by −3.2% and −4.8% in the plane and +2.8% along its normal", "values": {"valence_offset_eV": 4.57, "conduction_offset_eV": -0.86, "work_of_separation_J_per_m2": 0.67, "shortest_distance_across_A": 1.85, "interface_dipole_eV": 1.91, "alignment": "straddling (type I), with the lower conduction edge in GaSb and the higher valence edge in GaSb"}, "standard_errors": {}, "definitions": {"valence_offset_eV": "The film's valence edge less the substrate's.", "conduction_offset_eV": "The film's conduction edge less the substrate's.", "work_of_separation_J_per_m2": "The energy to part the interface into two relaxed slabs, with the film still strained.", "shortest_distance_across_A": "The shortest distance between an atom of the substrate and one of the film.", "interface_dipole_eV": "How far joining raises the film's levels against the substrate's, from where a common vacuum level puts them."}, "search": ["the learned potential PET-MAD, with D3's dispersion, relaxed 64 placings of 2 pairs of endings, and has a work of separation of 0.80 J/m² for this one", "HfO₂ ends, before relaxing and in one cell of its face, in HfO₃, Hf at 0.4 Å, O at 0.9 Å, O at 1.3 Å", "GaSb ends, before relaxing and in one cell of its face, in GaSb, GaSb at 2.2 Å"], "other_endings": ["in the same DFT with HfO₂ ending in O, Hf₂O at 0.6 Å, O₂ at 0.9 Å, HfO₃ at 2.4 Å, which ranks 0.03 J/m² behind: valence offset +4.04 eV, conduction offset −1.38 eV, dipole +1.32 eV and work of separation 0.77 J/m², with a bare ionisation energy of 7.18 eV for HfO₂ and Ga–O nearest across (its joined cell's furthest atom, of O, moved 2.38 Å; less sure, for a rearranged joined cell and the start of a reaction or of mixing)"], "bonding": "shortest distance across 1.85 Å (Ga–O, the film's atom first); contacts within 1.17 times their covalent radii and 0.7 Å of both atoms' shortest: Ga–O 2.7 per nm² at 1.85–1.97 Å, Sb–Hf 2.7 per nm² at 2.95–3.00 Å", "structure": {"cell_A": [[0.0, 7.24, 0.0], [-10.074, 0.0, 0.0], [0.0, 0.0, 56.0]], "symbols": "O O O Hf Hf O O Hf Hf O O O O O O Hf Hf O O Hf Hf O O O O O O Hf Hf O O Hf Hf O O O O O O Hf Hf O O Hf Hf O O O O O O Hf Hf O O Hf Hf O O O O O O Hf Hf O O Hf Hf O O O O O O Hf Hf O O Hf Hf O O O O O O Hf Hf O O Hf Hf O O O O O O Hf Hf O O Hf Hf O O O O O O Hf Hf O O Hf Hf O O O Ga Sb Ga Sb Ga Sb Ga Sb Ga Sb Ga Sb Ga Sb Ga Sb Ga Sb Ga Sb Ga Sb Ga Sb Ga Sb Ga Sb Ga Sb Ga Sb Ga Sb Ga Sb Ga Sb Ga Sb Ga Sb Ga Sb Ga Sb Ga Sb Ga Sb Ga Sb Ga Sb Ga Sb Ga Sb Ga Sb Ga Sb Ga Sb Ga Sb", "substrate_atoms": 120, "positions_from_the_learned_potential_A": [[-3.82, 3.31, 7.06], [-1.64, 0.47, 7.1], [-1.22, 3.24, 7.24], [-5.0, 4.9, 7.51], [-5.1, 1.58, 7.54], [-4.19, 6.81, 7.59], [-1.77, 5.32, 8.4], [-2.51, 3.36, 8.82], [-2.5, 7.16, 8.84], [-3.76, 1.67, 9.17], [-4.29, 4.51, 9.27], [-1.22, 1.63, 9.27], [-3.78, 6.79, 10.64], [-1.81, 3.94, 10.69], [-1.26, 6.7, 10.78], [-5.02, 1.24, 10.95], [-5.06, 5.04, 11.1], [-4.33, 3.07, 11.55], [-1.82, 1.58, 11.99], [-2.52, 6.87, 12.5], [-2.52, 3.38, 12.63], [-3.78, 5.2, 12.77], [-4.34, 0.69, 12.85], [-1.26, 5.09, 12.88], [-3.78, 3.04, 14.29], [-1.82, 0.19, 14.32], [-1.26, 2.92, 14.4], [-5.03, 4.74, 14.54], [-5.03, 1.25, 14.67], [-4.34, 6.54, 15.18], [-1.82, 5.05, 15.61], [-2.52, 3.11, 16.12], [-2.52, 6.85, 16.24], [-3.78, 1.43, 16.39], [-4.34, 4.16, 16.47], [-1.26, 1.32, 16.5], [-3.78, 6.51, 17.91], [-1.82, 3.67, 17.94], [-1.26, 6.39, 18.02], [-5.03, 0.98, 18.16], [-5.03, 4.72, 18.29], [-4.32, 2.79, 18.8], [-1.73, 1.28, 19.37], [-2.53, 6.58, 19.75], [-2.55, 3.07, 19.87], [-3.79, 4.95, 20.03], [-4.24, 0.5, 20.11], [-1.26, 4.72, 20.2], [-3.82, 2.89, 21.6], [-1.8, 6.98, 21.71], [-1.29, 2.52, 21.85], [-5.14, 4.51, 21.82], [-5.01, 1.05, 21.96], [-4.58, 6.36, 22.36], [-1.54, 4.71, 23.1], [-2.67, 2.98, 23.4], [-2.81, 6.27, 23.46], [-3.48, 1.12, 23.41], [-4.0, 4.4, 23.68], [-2.03, 6.68, 25.16], [-8.86, 3.31, 7.06], [-6.67, 0.47, 7.1], [-6.25, 3.24, 7.24], [-10.04, 4.9, 7.51], [-0.06, 1.58, 7.54], [-9.23, 6.81, 7.59], [-6.81, 5.32, 8.4], [-7.55, 3.36, 8.82], [-7.53, 7.16, 8.84], [-8.8, 1.67, 9.17], [-9.32, 4.51, 9.27], [-6.26, 1.63, 9.27], [-8.82, 6.79, 10.64], [-6.85, 3.94, 10.69], [-6.3, 6.7, 10.78], [-10.05, 1.24, 10.95], [-0.02, 5.04, 11.1], [-9.37, 3.07, 11.55], [-6.86, 1.58, 11.99], [-7.55, 6.87, 12.5], [-7.55, 3.38, 12.63], [-8.81, 5.2, 12.77], [-9.38, 0.69, 12.85], [-6.29, 5.09, 12.88], [-8.81, 3.04, 14.29], [-6.86, 0.19, 14.32], [-6.29, 2.92, 14.4], [-10.07, 4.74, 14.54], [-10.07, 1.25, 14.67], [-9.38, 6.54, 15.18], [-6.86, 5.05, 15.61], [-7.55, 3.11, 16.12], [-7.55, 6.85, 16.24], [-8.81, 1.43, 16.39], [-9.38, 4.16, 16.47], [-6.29, 1.32, 16.5], [-8.81, 6.51, 17.91], [-6.86, 3.67, 17.94], [-6.29, 6.39, 18.02], [-10.07, 0.98, 18.16], [-10.07, 4.72, 18.29], [-9.37, 2.77, 18.79], [-6.84, 1.28, 19.23], [-7.55, 6.56, 19.69], [-7.56, 3.09, 19.8], [-8.82, 4.9, 19.99], [-9.35, 0.38, 20.08], [-6.31, 4.83, 20.12], [-8.83, 2.74, 21.5], [-6.87, 7.13, 21.51], [-6.31, 2.69, 21.55], [-0.0, 4.38, 21.84], [-0.05, 0.84, 21.82], [-9.3, 6.14, 22.39], [-6.8, 4.71, 23.11], [-7.63, 2.69, 23.19], [-7.58, 6.67, 23.34], [-8.92, 1.06, 23.44], [-9.21, 3.7, 23.93], [-6.37, 1.13, 23.66], [-2.63, 1.1, 48.11], [-5.07, 0.95, 48.94], [-5.68, 1.89, 46.52], [-4.92, 4.37, 46.34], [-5.71, 5.54, 44.14], [-4.93, 0.77, 44.21], [-5.7, 1.9, 41.96], [-8.27, 1.95, 41.96], [-5.7, 5.52, 39.74], [-4.91, 0.75, 39.74], [-5.7, 1.9, 37.52], [-8.27, 1.95, 37.52], [-5.7, 5.52, 35.3], [-4.91, 0.75, 35.3], [-5.7, 1.9, 33.08], [-8.27, 1.95, 33.08], [-5.7, 5.55, 30.9], [-4.93, 0.77, 30.88], [-5.85, 1.86, 28.67], [-8.39, 2.24, 28.4], [-5.83, 5.95, 27.02], [-4.96, 1.03, 26.38], [-9.35, 3.51, 48.11], [-1.71, 3.36, 48.94], [-2.33, 4.3, 46.52], [-1.56, 6.78, 46.34], [-2.36, 0.71, 44.14], [-1.57, 3.19, 44.21], [-2.34, 4.32, 41.96], [-4.91, 4.37, 41.96], [-2.34, 0.7, 39.74], [-1.55, 3.16, 39.74], [-2.34, 4.32, 37.52], [-4.91, 4.37, 37.52], [-2.34, 0.7, 35.3], [-1.55, 3.16, 35.3], [-2.34, 4.32, 33.08], [-4.91, 4.37, 33.08], [-2.35, 0.66, 30.85], [-1.52, 3.11, 30.87], [-2.31, 4.18, 28.58], [-4.89, 4.29, 28.76], [-2.43, 0.47, 26.62], [-1.79, 3.0, 26.29], [-5.99, 5.92, 48.11], [-8.43, 5.78, 48.94], [-9.04, 6.71, 46.52], [-8.27, 1.96, 46.34], [-9.07, 3.13, 44.14], [-8.29, 5.6, 44.21], [-9.06, 6.73, 41.96], [-1.55, 6.78, 41.96], [-9.06, 3.11, 39.74], [-8.27, 5.57, 39.74], [-9.06, 6.73, 37.52], [-1.55, 6.78, 37.52], [-9.06, 3.11, 35.3], [-8.27, 5.57, 35.3], [-9.06, 6.73, 33.08], [-1.55, 6.78, 33.08], [-9.0, 3.1, 30.78], [-8.28, 5.62, 30.83], [-9.01, 6.98, 28.65], [-1.49, 6.63, 28.75], [-9.54, 3.88, 25.76], [-8.29, 6.05, 26.27]], "relaxed_positions_A": [[-3.82, 3.31, 7.06], [-1.64, 0.47, 7.1], [-1.22, 3.24, 7.24], [-5.0, 4.9, 7.51], [-5.1, 1.58, 7.54], [-4.19, 6.81, 7.59], [-1.77, 5.32, 8.4], [-2.51, 3.36, 8.82], [-2.5, 7.16, 8.84], [-3.76, 1.67, 9.17], [-4.29, 4.51, 9.27], [-1.22, 1.63, 9.27], [-3.78, 6.79, 10.64], [-1.81, 3.94, 10.69], [-1.26, 6.7, 10.78], [-5.02, 1.24, 10.95], [-5.06, 5.04, 11.1], [-4.33, 3.07, 11.55], [-1.82, 1.58, 11.99], [-2.52, 6.87, 12.5], [-2.52, 3.38, 12.63], [-3.78, 5.2, 12.77], [-4.34, 0.69, 12.85], [-1.26, 5.09, 12.88], [-3.78, 3.04, 14.29], [-1.82, 0.19, 14.32], [-1.26, 2.92, 14.4], [-5.03, 4.74, 14.54], [-5.03, 1.25, 14.67], [-4.34, 6.54, 15.18], [-1.82, 5.05, 15.61], [-2.52, 3.11, 16.12], [-2.52, 6.85, 16.24], [-3.78, 1.43, 16.39], [-4.34, 4.16, 16.47], [-1.26, 1.32, 16.5], [-3.78, 6.51, 17.91], [-1.82, 3.67, 17.94], [-1.26, 6.39, 18.02], [-5.03, 0.98, 18.16], [-5.03, 4.72, 18.29], [-4.33, 2.79, 18.79], [-1.75, 1.29, 19.34], [-2.53, 6.58, 19.78], [-2.55, 3.08, 19.9], [-3.78, 4.95, 20.01], [-4.27, 0.48, 20.1], [-1.25, 4.7, 20.2], [-3.84, 2.89, 21.57], [-1.82, 6.98, 21.7], [-1.3, 2.51, 21.85], [-5.16, 4.5, 21.84], [-5.02, 1.04, 21.96], [-4.6, 6.35, 22.34], [-1.6, 4.71, 23.06], [-2.68, 2.98, 23.43], [-2.85, 6.27, 23.48], [-3.49, 1.12, 23.38], [-4.04, 4.38, 23.67], [-2.02, 6.71, 25.13], [-8.86, 3.31, 7.06], [-6.67, 0.47, 7.1], [-6.25, 3.24, 7.24], [-10.04, 4.9, 7.51], [-0.06, 1.58, 7.54], [-9.23, 6.81, 7.59], [-6.81, 5.32, 8.4], [-7.55, 3.36, 8.82], [-7.53, 7.16, 8.84], [-8.8, 1.67, 9.17], [-9.32, 4.51, 9.27], [-6.26, 1.63, 9.27], [-8.82, 6.79, 10.64], [-6.85, 3.94, 10.69], [-6.3, 6.7, 10.78], [-10.05, 1.24, 10.95], [-0.02, 5.04, 11.1], [-9.37, 3.07, 11.55], [-6.86, 1.58, 11.99], [-7.55, 6.87, 12.5], [-7.55, 3.38, 12.63], [-8.81, 5.2, 12.77], [-9.38, 0.69, 12.85], [-6.29, 5.09, 12.88], [-8.81, 3.04, 14.29], [-6.86, 0.19, 14.32], [-6.29, 2.92, 14.4], [-10.07, 4.74, 14.54], [-10.07, 1.25, 14.67], [-9.38, 6.54, 15.18], [-6.86, 5.05, 15.61], [-7.55, 3.11, 16.12], [-7.55, 6.85, 16.24], [-8.81, 1.43, 16.39], [-9.38, 4.16, 16.47], [-6.29, 1.32, 16.5], [-8.81, 6.51, 17.91], [-6.86, 3.67, 17.94], [-6.29, 6.39, 18.02], [-10.07, 0.98, 18.16], [-10.07, 4.72, 18.29], [-9.38, 2.76, 18.77], [-6.87, 1.28, 19.19], [-7.55, 6.55, 19.7], [-7.56, 3.09, 19.81], [-8.81, 4.89, 19.97], [-9.38, 0.37, 20.07], [-6.31, 4.81, 20.1], [-8.84, 2.71, 21.48], [-6.89, 7.13, 21.49], [-6.33, 2.67, 21.54], [-0.0, 4.36, 21.9], [-0.06, 0.83, 21.82], [-9.32, 6.15, 22.37], [-6.84, 4.7, 23.06], [-7.65, 2.69, 23.19], [-7.61, 6.66, 23.36], [-8.93, 1.06, 23.43], [-9.25, 3.71, 23.85], [-6.39, 1.11, 23.62], [-2.61, 1.08, 48.08], [-5.05, 0.94, 48.9], [-5.66, 1.87, 46.48], [-4.89, 4.36, 46.31], [-5.69, 5.53, 44.11], [-4.91, 0.76, 44.18], [-5.68, 1.89, 41.92], [-8.25, 1.94, 41.92], [-5.68, 5.51, 39.7], [-4.89, 0.73, 39.7], [-5.68, 1.89, 37.48], [-8.25, 1.94, 37.48], [-5.68, 5.51, 35.26], [-4.89, 0.73, 35.26], [-5.68, 1.89, 33.04], [-8.25, 1.94, 33.04], [-5.68, 5.53, 30.87], [-4.91, 0.75, 30.84], [-5.86, 1.84, 28.67], [-8.4, 2.23, 28.32], [-5.78, 5.91, 26.93], [-4.96, 1.03, 26.35], [-9.33, 3.5, 48.08], [-1.69, 3.35, 48.9], [-2.3, 4.29, 46.48], [-1.54, 6.77, 46.31], [-2.33, 0.7, 44.11], [-1.55, 3.17, 44.18], [-2.32, 4.3, 41.92], [-4.89, 4.35, 41.92], [-2.32, 0.68, 39.7], [-1.53, 3.15, 39.7], [-2.32, 4.3, 37.48], [-4.89, 4.35, 37.48], [-2.32, 0.68, 35.26], [-1.53, 3.15, 35.26], [-2.32, 4.3, 33.04], [-4.89, 4.35, 33.04], [-2.34, 0.64, 30.84], [-1.51, 3.09, 30.83], [-2.31, 4.18, 28.59], [-4.89, 4.28, 28.71], [-2.43, 0.5, 26.61], [-1.78, 3.01, 26.25], [-5.97, 5.91, 48.08], [-8.41, 5.76, 48.9], [-9.02, 6.7, 46.48], [-8.25, 1.94, 46.31], [-9.05, 3.11, 44.11], [-8.27, 5.59, 44.18], [-9.04, 6.72, 41.92], [-1.53, 6.77, 41.92], [-9.04, 3.1, 39.7], [-8.25, 5.56, 39.7], [-9.04, 6.72, 37.48], [-1.53, 6.77, 37.48], [-9.04, 3.1, 35.26], [-8.25, 5.56, 35.26], [-9.04, 6.72, 33.04], [-1.53, 6.77, 33.04], [-9.0, 3.1, 30.75], [-8.25, 5.61, 30.78], [-9.0, 6.97, 28.63], [-1.48, 6.62, 28.71], [-9.49, 3.81, 25.8], [-8.27, 6.02, 26.22]], "largest_force_eV_per_A": 0.024}, "notes_on_the_results": {"warnings": ["The joined cell has rearranged, moving an atom of O in HfO₂ by 2.2 Å, and another search could end elsewhere.", "The crystals have begun to react or mix, and the values include that. These atoms have lost at least half of their shortest bonds to their own crystal, and are bonded to the other: 1 O of HfO₂ (from Hf to Ga)."]}, "run_times": ["structure search with the learned potential PET-MAD and D3 (186 atoms): 633 s on 16 vCPUs (AMD EPYC).", "r²SCAN+rVV10 potentials and edges of a bulk crystal in our DFT code, 2 runs (2 to 12 atoms): 4 to 10 s each on 16 vCPUs (AMD EPYC, Intel Xeon).", "HSE06 band edges of a bulk crystal in our DFT code, 2 runs (2 to 12 atoms): 8 to 11 s each on 16 vCPUs (AMD EPYC).", "r²SCAN+rVV10 relaxation of a slab in our DFT code, 5 runs (66 to 186 atoms): 50 to 1,075 s each on 16 vCPUs (AMD EPYC).", "r²SCAN+rVV10 single point of a slab in our DFT code, 5 runs (66 to 186 atoms): 60 to 382 s each on 16 vCPUs (AMD EPYC, Intel Xeon)."]}